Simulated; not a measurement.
{"property": "local vibrational modes of a defect", "host": "α-quartz SiO₂", "formula": "SiO2", "defect": "an interstitial F", "symbol": "F_i", "charge": "0", "space_group_of_the_host": "P3_221", "series": ["Local modes of an interstitial atom in α-quartz SiO₂", "Local modes of F_i in α-quartz SiO₂, by charge", "Local modes of F_i(0) across hosts"], "method": "Every value is calculated by DFT, and not measured, in the plane-wave PAW program VASP 6.6.1, and is in the meta-GGA r²SCAN unless it's under another method's name. The cell has 72 sites, on the lattice of r²SCAN in our DFT code, with one mean-value k-point, a cutoff of 500 eV and the PAW files F_GW_new, O_GW_new and Si. Each run began with a rough one in PBEsol. The form and spin that it starts from were the lowest at this charge in HSE06, in a search of many sites, shapes and spins in our DFT code, on an earlier build, in which this charge is stable for some Fermi levels. That leaves out states whose carrier spreads into the host's bands. Such a search misses a lower form in about 4% of cases. r²SCAN relaxed that start, and moved the light atom (F#1) by ±0.02 Å along three axes. The other force constants began as the perfect supercell's in r²SCAN, with guessed springs for new bonds. Those that a local mode needs were then calculated, by further moves along it, until at least 95% of it lay along calculated moves. That analysis is by our own code. To compare methods, the screened hybrid HSE06 and the GGAs PBEsol and RPBE were each set to relax the defect in that cell, and to move one light atom there along its stiffest axis. All keep that one lattice. Each method's own would change its values. There is no dispersion term, spin–orbit coupling, temperature or zero-point expansion of the lattice.", "lab_check": "For modes of heavier atoms, r²SCAN passed a check against 45 measured lines in semiconductors, with none in an oxide. It found no mode for one. Its harmonic values of the rest were 2.0% off on average and 9% at worst, and its changes between defects in one host were 8% off, with the right sign in 269 of the 270 that were over 3%. HSE06 was about 2% off, and PBEsol and RPBE 3 to 4% too low. Over both H and heavier atoms, 45 isotope shifts were 4.6% off. Most of the measured lines were read in abstracts, reviews and tables, and no mode in a gap of the host's bands was among them.", "known_error": "In 95 defects in oxides, nitrides and other crystals with wide gaps, a cell of about twice this size changed local modes by 0.5% on average and 2.6% at most, but for one that relaxed otherwise. A 2×2×2 k-mesh changed those of about 120 defects by 0.2% on average and 3% at most. Harder PAW files at 950 eV changed 115 defects' modes by 0.5% on average and 7% at most. Moving every atom changed three defects' by at most 0.2%. A mode near a band's edge can count as local in one cell and not in another, and one can be missed if it's weakly localised, above all in a gap, or if it lies mostly on a displaced neighbour. Under 1,000 cm⁻¹ HSE06's values, which come from its forces, are now and then rough. ", "definitions": "A local mode here lies outside the perfect crystal's phonon bands (over 1% above their top, or in a gap and 2.5% clear of them), and has at least 30% of its kinetic energy on the light atoms and their neighbours. The defect's other atoms may have modes of their own, which are given apart, and only where they were calculated and lie over 2% above the bands. The point group is that of the atoms within about 3 Å of the defect, to 0.05 Å. Modes that it makes degenerate are given as one, at their mean, since the cell's shape and its k-points can split them, and can lower the point group too. Wavenumbers are harmonic unless they're called anharmonic, and are for each element's commonest isotope. Whether a mode shows in infrared absorption or Raman scattering isn't calculated. A light atom's force constants and own wavenumbers are with every other atom held, along its three principal axes, and aren't lines of a spectrum. Its quartiles are those of the wavenumbers among which its kinetic energy along that axis is shared once all atoms move. Inside the host's bands these are rough, since they rest mostly on the perfect crystal's force constants, and are no sharp lines. A small v is a vacancy.", "structure_in_r²SCAN": {"shape": "One F lies between the sites, with 1 Si at 1.64 Å.", "point_group": "C1", "atoms_Å": {"F#1": "0.000 0.000 0.000", "Si#2": "-1.275 0.646 0.814", "O#3": "-1.049 2.043 -0.018", "O#4": "-2.525 1.814 1.585"}, "largest_force_left_eV/Å": 0.005}, "electrons_in_r²SCAN": {"net_spin_μB": 1, "moments_in_the_atoms'_spheres_μB": {"O#3": 0.24, "O#4": 0.55}, "least_gap_within_one_spin_at_the_k_point_eV": 1.08, "energies_of_other_net_spins_above_it_unrelaxed_eV": {"3 μB": 7.15}}, "top_of_the_host's_phonon_bands_in_r²SCAN": "1226 cm⁻¹, from the force constants of a perfect cell of 144 sites. Those lack the long-range field of the longest longitudinal optical waves, which may lie higher, or in a gap. Without that field a gap among the optical bands can also close, and a mode in it then isn't listed.", "local_modes": "In r²SCAN none was found about F#1, whose motion is shared among the host's own modes, or only weakly localised.", "light_atoms_in_r²SCAN": [{"atom": "F#1", "neighbours_Å": {"Si#2": 1.645}, "principal_axes": [{"axis": "-0.77 0.43 0.47", "force_constant_eV/Å²": 28.2, "own_wavenumber_cm⁻¹": 635, "quartiles_cm⁻¹": [370, 730, 750]}, {"axis": "-0.01 -0.75 0.66", "force_constant_eV/Å²": 5.89, "own_wavenumber_cm⁻¹": 290, "quartiles_cm⁻¹": [160, 230, 330]}, {"axis": "0.64 0.50 0.58", "force_constant_eV/Å²": 5.5, "own_wavenumber_cm⁻¹": 280, "quartiles_cm⁻¹": [180, 210, 330]}]}], "own_wavenumber_of_F#1_along_its_stiffest_axis": {"by_method_cm⁻¹": {"r²SCAN": 635, "HSE06": 695, "PBEsol": 564, "RPBE": 557}, "methods'_range_as_%_of_their_mean": 22.5}, "bonds_by_method_Å": {"F#1–Si#2": {"r²SCAN": 1.645, "HSE06": 1.609, "PBEsol": 1.683, "RPBE": 1.694}}, "host_crystal": {"primitive_cell_Å": ["4.9192 0.0000 0.0000", "-2.4596 4.2602 0.0000", "0.0000 0.0000 5.4160"], "supercell_matrices": {"72 sites": [[-1, -2, -1], [1, 2, -1], [2, 0, -1]]}}, "run_times": ["r²SCAN relaxation, force constants and local modes, in VASP, in the small cell (73 atoms): 2,452 s on 16 vCPUs (AMD EPYC).", "HSE06 relaxation and displacements, in VASP, in the small cell (73 atoms): 5,705 s on 32 vCPUs (AMD EPYC).", "PBEsol relaxation and displacements, in VASP, in the small cell (73 atoms): 867 s on 16 vCPUs (AMD EPYC).", "RPBE relaxation and displacements, in VASP, in the small cell (73 atoms): 1,143 s on 16 vCPUs (AMD EPYC).", "r²SCAN single point at another spin, in VASP, in the small cell (73 atoms): 127 s on 16 vCPUs (AMD EPYC)."]}